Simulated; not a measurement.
{"property": "binding of a point defect to a dislocation", "host": "Ta", "host_structure": "bcc", "dislocation": "1/2⟨111⟩ edge dislocation", "burgers_vector": "1/2⟨111⟩, 2.84 Å long", "line": "⟨112⟩", "glide_plane": "{110}", "defect": "Y in place of Ta", "series": ["Substitutes for Ta, and its vacancy, at the 1/2⟨111⟩ edge dislocation in Ta, by defect", "Y in place of Ta at the dislocations of Ta, by dislocation", "Substitutional Y at the 1/2⟨111⟩ edge dislocation in bcc elements, by host"], "definition": "The defect's energy in the perfect crystal less that at its best place found at the core, each over the same cell without it, so that a positive value means attraction. The defect is defined by the atoms added and removed, and may take any shape.", "cell": "A periodic cell of 414 atoms, 8.0 Å long along the line, has two straight dislocations of opposite sign. Each lies 20 Å from the nearest other, and the cell was strained to cancel its mean normal stresses across the line, which leaves shear stresses of up to 0.3 GPa. One dislocation takes the defect.", "method": "Plane-wave PAW DFT in our DFT code, at 0 K, with no vibrations or spin–orbit coupling. Every run has a cutoff of 330 eV (the middle of its fade, and below the program's default for many elements), with our DFT code's larger frozen core for Ta, and Gaussian smearing of 0.25 eV. PBEsol relaxed the structures, at its own lattice. The values in r²SCAN and RPBE are single points on those, scaled to each one's own volume. Each supercell's energy follows our DFT code's search for lower electronic states, magnetic ones included. The reference is a perfect supercell of 216 atoms with the same length along the line. Forces are under 0.02 eV/Å, with the atoms over 11 Å across the line from the defect held, on a 1×1×2 k-mesh that is shifted by a quarter step. Half-shifted meshes of 2×2×8 and 3×3×8 in the two cells, run from the same moments with no new search, change PBEsol's binding by -0.04 eV, which is added to each method's value. They also decide between places within 0.08 eV.", "search": "At the core the learned potential PET-MAD made 47 relaxations, from unlike sites and from random leaps. DFT relaxed 6 structures: the lowest of those and some sites picked for their strain or bonding. The perfect crystal was searched likewise, with 1 in DFT.", "known_errors": "This kind of calculation narrowly missed its check against measurements. r²SCAN gave 9 of 13 bindings within a factor of 1.5 (median error 18%), while H in Al, N in Fe, O in Ta and Ag in Al were 36 to 70% too weak. Differences between like cases had 13 of 16 signs right, but a median error of 53%, where 50% was allowed. That covers only the hosts Al, Fe, Ni, Cu, Ag, Ta and W. In a test with embedded-atom potentials, this cell bound a vacancy 8% more strongly in W and 2% more strongly in Fe than a cell over twice as wide. In 5 DFT repeats, a line at least half as long again changed the binding by 0.015 eV (3%) on average. In 11 random cases, a search twice as wide and from another seed changed none by over 0.03 eV (3%). On nine bindings in Al, Cu, Mo and W, eight of them in smaller cells, r²SCAN in VASP differed by 0.012 eV (2%) on average, and by at most 0.035 eV (9%). On 27 in Al, Nb and Ta it differed by 0.029 eV (4%) on average, and most for Fe, whose moments differed too: by 0.12 eV (14%) in Ta, and by 0.23 eV in Nb, where our DFT code found no binding. In 58 tests of r²SCAN, PBEsol and RPBE on small cells, these settings gave forces within 0.5% of those at 600 eV with the default cores.", "binding_energy_eV": {"PBEsol": 1.23, "r²SCAN": 1.24, "RPBE": 1.19}, "agreement": "All find attraction. They span 0.05 eV, or 4% of their mean size.", "by_place": {"about": "PBEsol's binding at each unlike place that it relaxed, on the relaxations' mesh, plus the finer meshes' change of the best place's binding. So the other rows can be 0.1 eV off.", "columns": ["x from the core's middle (Å)", "y", "the clean site's volume (% over the crystal's)", "nearest atoms", "binding (eV)"], "rows": [[-0.5, 1.8, 11.4, "14 Ta at 2.94–3.48 Å", 1.23], [0.5, 1.8, 11.5, "14 Ta at 2.94–3.48 Å", 1.23], [1.4, 1.8, 10.3, "14 Ta at 2.93–3.53 Å", 1.16], [-1.7, -0.4, -3.3, "10 Ta at 2.65–3.26 Å", -0.01], [-14.5, 0.0, -0.3, "14 Ta at 2.93–3.31 Å", -0.03, "between the dislocations"], [0.0, -3.1, -3.8, "14 Ta at 2.78–3.37 Å", -0.22]]}, "structures_in_PBEsol": {"about": "Of the main states. Atoms are given in Å from the guest, with z along the line, and at the core y normal to {110}. The crystal's nearest neighbours are 2.84 Å apart. A Löwdin charge depends on its basis, and suits only a comparison of the two places.", "clean_core": {"atoms_unlike_the_crystal's_by_common_neighbour_analysis_in_8.04_ang_of_line": {"other": 13}}, "at_the_core": {"ang_from_the_core's_middle": 1.8, "side": "away from the extra half-plane (stretched)", "clean_site's_Voronoi_volume_percent_over_the_crystal's": 11.4, "nearest_atoms": "14 Ta at 2.94–3.48 Å", "ang_off_its_site": 0.09, "host_atoms_that_moved_over_0.3_bonds": 0, "Lowdin_charge_e": -0.18, "moment_added_to_the_cell_muB": 0.0, "atoms": ["Y 0.00 0.00 0.00", "Ta 1.07 2.37 -1.37", "Ta -0.40 -2.54 -1.44", "Ta 0.48 -2.55 1.41", "Ta -1.07 2.38 1.37", "Ta -1.26 -0.02 -2.83", "Ta 1.26 -0.04 2.83", "Ta -3.33 0.14 -0.03", "Ta 3.34 0.09 0.05", "Ta 2.04 2.28 1.37", "Ta -2.03 2.31 -1.37", "Ta -2.12 -2.41 1.16", "Ta 2.19 -2.43 -1.16", "Ta 2.28 0.03 -2.63", "Ta -2.27 0.07 2.64", "Ta -2.97 -2.28 -1.48", "Ta 3.04 -2.33 1.50"]}, "in_the_perfect_crystal": {"nearest_atoms": "14 Ta at 2.94–3.31 Å", "ang_off_its_site": 0.0, "host_atoms_that_moved_over_0.3_bonds": 0, "Lowdin_charge_e": -0.34, "moment_added_to_the_cell_muB": 0.0, "atoms": ["Y 0.00 0.00 0.00", "Ta -0.98 0.00 -2.77", "Ta 0.98 0.00 2.77", "Ta 0.98 -2.41 -1.38", "Ta -0.98 2.42 1.38", "Ta -0.98 -2.41 1.38", "Ta 2.95 0.00 0.01", "Ta 0.98 2.42 -1.38", "Ta -2.95 0.00 -0.01", "Ta 1.92 0.00 -2.67", "Ta -1.92 0.00 2.67", "Ta -1.91 -2.34 -1.35", "Ta 1.91 2.34 1.34", "Ta 1.91 -2.34 1.35", "Ta -1.91 2.34 -1.35"]}}, "run_times": ["PBEsol relaxation of the host alone in the dipole's cell, with a search for lower electronic states, in our DFT code (414 atoms): 88 s on one H200.", "a search of a defect's sites and shapes, with the learned potential PET-MAD, 2 runs (216 to 414 atoms): 77 to 156 s each on 16 vCPUs (AMD EPYC).", "PBEsol relaxation of the defect in the dipole's cell, with a search for lower electronic states, in our DFT code, 6 runs (414 atoms): 90 to 98 s each on one H100.", "PBEsol single point of the host alone in the dipole's cell, on a finer mesh, in our DFT code (414 atoms): 34 s on one H100.", "PBEsol single point of the defect in the dipole's cell, on a finer mesh, in our DFT code, 3 runs (414 atoms): 33 s each on one H100.", "r²SCAN single point of the defect in the dipole's cell, with a search for lower electronic states, in our DFT code (414 atoms): 152 s on one H100.", "r²SCAN single point of the host alone in the dipole's cell, with a search for lower electronic states, in our DFT code (414 atoms): 118 s on one H100.", "RPBE single point of the defect in the dipole's cell, with a search for lower electronic states, in our DFT code (414 atoms): 80 s on one H100.", "RPBE single point of the host alone in the dipole's cell, with a search for lower electronic states, in our DFT code (414 atoms): 64 s on one H200.", "PBEsol relaxation of the host alone in the perfect supercell, with a search for lower electronic states, in our DFT code (216 atoms): 687 s on 16 vCPUs (AMD EPYC).", "PBEsol relaxation of the defect in the perfect supercell, with a search for lower electronic states, in our DFT code (216 atoms): 28 s on one H100.", "PBEsol single point of the host alone in the perfect supercell, on a finer mesh, in our DFT code (216 atoms): 20 s on one H200.", "PBEsol single point of the defect in the perfect supercell, on a finer mesh, in our DFT code (216 atoms): 22 s on one H100.", "r²SCAN single point of the defect in the perfect supercell, with a search for lower electronic states, in our DFT code (216 atoms): 40 s on one H100.", "r²SCAN single point of the host alone in the perfect supercell, with a search for lower electronic states, in our DFT code (216 atoms): 1,145 s on 16 vCPUs (AMD EPYC).", "RPBE single point of the defect in the perfect supercell, with a search for lower electronic states, in our DFT code (216 atoms): 26 s on one H100.", "RPBE single point of the host alone in the perfect supercell, with a search for lower electronic states, in our DFT code (216 atoms): 814 s on 16 vCPUs (AMD EPYC)."]}